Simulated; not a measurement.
{"subject": "Segregation of Al to the (11-23)[1-100] symmetric tilt boundary of Ru (hcp)", "series": ["Guests at the (11-23)[1-100] symmetric tilt boundary of Ru (hcp), in which the guest changes", "Al at the grain boundaries of Ru (hcp), in which the boundary changes", "Al at the (11-23)[1-100] symmetric tilt boundary of hcp metals, in which the host changes"], "method": "Plane-wave PAW r²SCAN, at a cutoff of 450 eV, with no spin–orbit coupling, zero-point energy or entropy. The periodic cell has 156 sites and one guest for every 0.83 nm² of the boundary, 9.2 Å from its images. Its size is fixed, and its second boundary, whose atoms are held, is 13.0 Å away. The learned potential PET-MAD proposed forms at the boundary from 23 starts. r²SCAN relaxed 6 of those forms, mostly the likeliest to be lowest. The perfect crystal, in a cell of 96 sites, was searched likewise. The starts had the guest both on sites and in holes, and an atom that it replaces goes to the perfect crystal. A guest beside a vacancy wasn't tried, and a large one may lie lower there. Relaxations ran to 0.015 eV/Å, looser than the program's default, on 4 k-points with a Gaussian smearing of 0.25 eV. Each energy is a single point on 25 k-points, at a smearing of 0.15 eV, with a search for lower electronic states, extrapolated to no smearing. In those the program solves a few k-points and interpolates to the rest, which isn't its default, and the search's trials take a coarser mesh. The other cells' meshes are about as dense. The other methods are such single points on r²SCAN's lowest structures, scaled to their own volume of Ru: PBEsol (360 eV, lengths × 0.9954) and RPBE (360 eV, lengths × 1.0116). Neighbours are an element's atoms up to 1.25 times as far as its nearest. A segregation energy is a form's energy less that of the guest's lowest form in the perfect crystal, so a negative one means that the boundary binds it. Whether the guest would dissolve or precipitate isn't tested.", "known_errors": "In our tests on 14 cases in metals, twice the area moved the lowest segregation energy by 0.04 eV on average (6% of the mean size, and at most 0.20 eV), and the change in the work of separation by 0.05 eV on average (5% of the mean size, and at most 0.39 eV). Harder searches on other potentials found a form over 0.05 eV lower, in the bulk or at the boundary, in none of 40 random cases, and on the faces in 1 of 40.", "lab_check": "This sort missed its lab check, of segregation energies in metals. Differences between guests' enthalpies in one metal were off by 0.43 eV, or 139% of their measured size. The median of three of our higher-energy boundaries stood for a polycrystal. Ours is the lowest site's energy at 0 K, while a measurement is made hot, and averages over many sites.", "clean_boundary": {"method": "r²SCAN", "crystal": "hcp", "disorientation_deg": 87.18, "energy_J_m2": 1.886, "excess_volume_A": 0.29, "work_of_separation_J_m2": 5.13, "roomiest_hole_radius_A": 2.09, "roomiest_hole_radius_in_the_bulk_A": 1.89, "repeat_in_coincidence_cells": 1, "found_by": "A search of 1,621 trials on interatomic potentials, ranked by the learned PET-MAD, varied the grains' slide, the boundary's number of atoms and its repeat, at the crystal's composition. r²SCAN relaxed the lowest candidates, and this is the lowest of those that ended soundly, or the simplest that ties with it."}, "in_the_perfect_crystal": [{"form": "in place of Ru", "r²SCAN": {"site_without_the_guest": {"neighbours": "12 Ru at a mean 2.67 Å", "Voronoi_volume_A3": 13.5}, "guest_to_neighbours_A": {"Ru": [2.67, 2.67, 2.67, 2.67, 2.67, 2.67, 2.72, 2.72, 2.72, 2.72, 2.72, 2.72]}, "guest_Voronoi_volume_A3": 13.8, "largest_move_of_the_host_A": 0.03, "guest_Bader_charge_e": 2.05}}], "at_the_boundary": [{"form": "in place of Ru, on the plane (the roomiest site)", "such_places_per_nm2": 3.63, "r²SCAN": {"site_without_the_guest": {"neighbours": "12 Ru at a mean 2.77 Å", "Voronoi_volume_A3": 15.4}, "guest_to_neighbours_A": {"Ru": [2.65, 2.65, 2.66, 2.67, 2.77, 2.78, 2.83, 2.83, 2.85, 2.87, 2.93, 2.93]}, "guest_Voronoi_volume_A3": 15.6, "largest_move_of_the_host_A": 0.08, "guest_Bader_charge_e": 1.85, "segregation_energy_eV": -0.79}}, {"form": "in place of Ru, 0.6 Å from the plane", "such_places_per_nm2": 7.26, "r²SCAN": {"site_without_the_guest": {"neighbours": "10 Ru at a mean 2.67 Å", "Voronoi_volume_A3": 14.6}, "guest_to_neighbours_A": {"Ru": [2.51, 2.53, 2.54, 2.59, 2.66, 2.7, 2.73, 2.79, 2.82, 2.91]}, "guest_Voronoi_volume_A3": 14.9, "largest_move_of_the_host_A": 0.1, "guest_Bader_charge_e": 1.99, "segregation_energy_eV": -0.7}}, {"form": "in place of Ru, 1.2 Å from the plane", "such_places_per_nm2": 7.26, "r²SCAN": {"site_without_the_guest": {"neighbours": "10 Ru at a mean 2.65 Å", "Voronoi_volume_A3": 14.2}, "guest_to_neighbours_A": {"Ru": [2.46, 2.57, 2.59, 2.61, 2.63, 2.63, 2.67, 2.71, 2.75, 2.99]}, "guest_Voronoi_volume_A3": 14.5, "largest_move_of_the_host_A": 0.11, "guest_Bader_charge_e": 1.99}}, {"form": "in place of Ru, 1.7 Å from the plane", "such_places_per_nm2": 7.26, "r²SCAN": {"site_without_the_guest": {"neighbours": "11 Ru at a mean 2.66 Å", "Voronoi_volume_A3": 13.8}, "guest_to_neighbours_A": {"Ru": [2.55, 2.61, 2.61, 2.62, 2.64, 2.64, 2.66, 2.68, 2.69, 2.78, 2.93]}, "guest_Voronoi_volume_A3": 14.1, "largest_move_of_the_host_A": 0.09, "guest_Bader_charge_e": 2.04}}, {"form": "in place of Ru, 3.1 Å from the plane", "such_places_per_nm2": 7.26, "r²SCAN": {"site_without_the_guest": {"neighbours": "12 Ru at a mean 2.68 Å", "Voronoi_volume_A3": 13.6}, "guest_to_neighbours_A": {"Ru": [2.6, 2.64, 2.64, 2.65, 2.65, 2.68, 2.68, 2.69, 2.71, 2.75, 2.78, 2.79]}, "guest_Voronoi_volume_A3": 13.7, "largest_move_of_the_host_A": 0.09, "guest_Bader_charge_e": 2.05}}, {"form": "in place of Ru, 3.6 Å from the plane (the tightest site)", "such_places_per_nm2": 7.26, "r²SCAN": {"site_without_the_guest": {"neighbours": "12 Ru at a mean 2.67 Å", "Voronoi_volume_A3": 13.4}, "guest_to_neighbours_A": {"Ru": [2.62, 2.63, 2.64, 2.65, 2.66, 2.66, 2.67, 2.7, 2.71, 2.71, 2.76, 2.79]}, "guest_Voronoi_volume_A3": 13.6, "largest_move_of_the_host_A": 0.06, "guest_Bader_charge_e": 2.06}}], "lowest_form": {"segregation_energy_eV": {"r²SCAN": -0.79, "PBEsol": -0.84, "RPBE": -0.75}, "agreement": "The methods agree on the sign. In r²SCAN, PBEsol and RPBE the boundary binds the guest. They span 0.09 eV, or 11% of the largest."}, "cohesion": {"method": "The cell is parted at the weakest cut that was found for the clean boundary (others may be as weak) by 13 Å of vacuum, with a dipole correction, and relaxed. The change in the work of separation is the guest's energy on the faces less that in its lowest form at the boundary (Rice and Wang's measure), so a positive one strengthens it and a negative one embrittles it. This is ideal brittle parting, with no plasticity, and it matters only as far as the guest gathers there. r²SCAN relaxed 3 of the potential's forms on the faces.", "lab_check": "This sort passed its lab check, of the sign of a guest's effect on cohesion in metals. Most of those measurements are loose, and the size of the change is unchecked.", "doubts": ["Some of these results are doubtful; see the notes after them."], "with_the_guest_in_its_lowest_form_on_or_just_under_either_face": {"form": "in place of Ru, in the outermost plane of a face", "r²SCAN": {"site_without_the_guest": {"neighbours": "6 Ru at a mean 2.59 Å"}, "guest_to_neighbours_A": {"Ru": [2.55, 2.58, 2.59, 2.61, 2.66, 2.75]}, "largest_move_of_the_host_A": 0.07, "guest_Bader_charge_e": 1.37, "change_in_work_function_eV": -0.01, "segregation_energy_eV": -1.41}, "change_in_work_of_separation_eV_per_guest": {"r²SCAN": -0.62, "PBEsol": -0.71, "RPBE": -0.46}, "at_this_coverage": {"r²SCAN": {"J_m2": -0.12, "percent_of_the_clean_work": -2.3}}, "agreement": "The methods agree on the sign. In r²SCAN, PBEsol and RPBE it lowers the work of separation of the boundary. They span 0.25 eV, or 35% of the largest."}, "with_the_guest_left_where_that_cut_finds_it": "the same form", "notes_on_the_results": {"doubts": ["In r²SCAN, on the faces, the cell without the guest is magnetic, which may be an artefact."]}}, "structure": {"about": "The lowest form at the boundary, relaxed in r²SCAN, in Å, from the guest outwards. The boundary is normal to z.", "cell": [[7.025, -5.884, 0.0], [7.025, 5.884, 0.0], [0.0, 0.0, 26.038]], "atoms": "Al 0.00 0.00 0.00; Ru -2.19 -0.94 1.16; Ru 2.19 -0.92 -1.17; Ru -1.34 1.57 1.68; Ru 1.33 1.58 -1.69; Ru -0.21 -1.82 -2.07; Ru 0.21 -1.84 2.07; Ru 1.00 0.68 2.56; Ru -1.00 0.70 -2.56; Ru 1.13 2.55 0.63; Ru -1.13 2.57 -0.62; Ru -2.50 -0.93 -1.21; Ru 2.50 -0.95 1.20; Ru 1.20 -3.33 -0.59; Ru -1.20 -3.35 0.60; Ru -1.35 -0.29 3.58; Ru 1.35 -0.28 -3.59; Ru 3.32 1.56 1.69; Ru -3.32 1.57 -1.69; Ru 0.21 3.13 3.08; Ru -3.55 2.53 0.59; Ru -0.21 3.14 -3.08; Ru 3.55 2.55 -0.59; Ru -3.68 0.67 2.54; Ru 3.68 0.68 -2.55; Ru 2.14 -2.74 -3.08; Ru -2.14 -2.75 3.08; Ru 4.71 0.08 0.02; Ru -4.73 0.08 -0.03; Ru -0.99 -4.33 -1.69; Ru 0.98 -4.34 1.69; Ru -0.98 -1.20 -4.55; Ru 0.98 -1.21 4.55; Ru -2.54 -2.75 -3.09; Ru 2.54 -2.76 3.09; Ru 3.33 -0.29 3.61; Ru -3.33 -0.28 -3.61; Ru 0.12 4.95 1.21; Ru -2.15 2.19 4.08; Ru 2.15 2.20 -4.08; Ru -0.12 4.97 -1.21; Ru 0.20 1.26 5.04; Ru -0.20 1.28 -5.04; Ru 4.49 -1.77 -2.03; Ru -4.49 -1.78 2.02; Ru 2.53 2.19 4.08; Ru -2.53 2.21 -4.08; Ru -0.18 -3.67 -4.08; Ru 0.18 -3.68 4.08; Ru -4.86 -1.77 -2.03; Ru 4.85 -1.79 2.03; Ru -3.70 -1.22 4.53; Ru 3.70 -1.20 -4.53; Ru 1.37 -2.14 -5.53; Ru -1.37 -2.15 5.53; Ru 5.67 0.67 2.56; Ru -5.67 0.68 -2.56; Ru -2.16 0.32 6.01; Ru 2.16 0.33 -6.01; Ru 2.53 0.32 6.02; Ru -2.53 0.33 -6.02; Ru -1.36 4.67 4.54; Ru 1.36 4.68 -4.54; Ru 0.97 3.73 5.53; Ru -0.97 3.74 -5.53; Ru -3.32 -2.14 -5.54; Ru 3.32 -2.16 5.53; Ru -4.48 1.26 5.03; Ru 4.48 1.27 -5.03; Ru 0.19 -0.60 7.00; Ru -0.18 -0.59 -7.00; Ru -6.04 -0.29 3.59; Ru 6.04 -0.28 -3.60; Ru 4.88 1.26 5.04; Ru -4.88 1.27 -5.04; Ru -1.36 2.80 6.51; Ru 1.36 2.81 -6.51; Ru -0.97 -3.07 -6.51; Ru 0.98 -3.08 6.51; Ru 0.97 1.88 7.49; Ru -0.97 1.89 -7.49; Ru 3.32 2.81 6.51; Ru -3.32 2.82 -6.51; Ru -0.19 -5.56 -6.02; Ru 0.19 -5.57 6.02; Ru -4.50 -0.60 7.00; Ru 4.50 -0.59 -7.00; Ru -2.15 -1.54 7.98; Ru 2.15 -1.53 -7.99; Ru 2.53 -1.54 7.99; Ru -2.53 -1.53 -7.99; Ru 4.87 -0.60 7.00; Ru -4.87 -0.59 -7.00; Ru -3.72 1.87 7.49; Ru 3.72 1.88 -7.49; Ru 1.38 -4.00 -7.49; Ru -1.37 -4.01 7.49; Ru -1.37 0.93 8.47; Ru 1.38 0.94 -8.48; Ru 0.19 4.35 7.99; Ru -0.19 4.36 -7.99; Ru 3.31 0.93 8.48; Ru -3.31 0.94 -8.48; Ru 0.18 -2.47 8.94; Ru -0.17 -2.47 -8.94; Ru 0.97 0.02 9.42; Ru -0.97 0.03 -9.43; Ru -2.17 3.41 8.94; Ru 2.17 3.42 -8.94; Ru -0.97 -4.95 -8.48; Ru 0.97 -4.95 8.48; Ru 2.52 3.41 8.94; Ru -2.51 3.42 -8.94; Ru -3.71 0.02 9.42; Ru 3.71 0.03 -9.43; Ru 0.18 2.48 9.94; Ru -0.18 2.48 -9.94; Ru -1.37 -0.95 10.46; Ru 1.37 -0.95 -10.46; Ru -2.16 -3.41 9.94; Ru 2.16 -3.40 -9.94; Ru -2.52 -3.41 -9.94; Ru 2.53 -3.41 9.94; Ru 5.66 0.02 9.42; Ru -5.65 0.03 -9.43; Ru 3.32 -0.95 10.46; Ru -3.31 -0.95 -10.46; Ru -2.17 1.52 10.99; Ru 2.17 1.52 -10.99; Ru -2.51 1.52 -10.99; Ru 2.51 1.52 10.99; Ru 0.95 -1.82 11.33; Ru -0.94 -1.82 -11.33; Ru 0.97 4.93 10.46; Ru -0.97 4.94 -10.46; Ru -0.17 -4.37 -10.99; Ru 0.17 -4.37 10.99; Ru 0.11 0.66 11.81; Ru -0.11 0.66 -11.81; Ru -3.73 -1.82 11.33; Ru 3.74 -1.82 -11.33; Ru -1.39 4.06 11.33; Ru 1.40 4.06 -11.33; Ru -4.57 0.66 11.81; Ru 4.58 0.66 -11.81; Ru 4.80 0.66 11.81; Ru -4.79 0.66 -11.81; Ru -1.21 -2.83 12.44; Ru 1.21 -2.83 -12.44; Ru 1.14 3.05 12.44; Ru -1.13 3.05 -12.44; Ru 3.48 -2.83 12.44; Ru -3.47 -2.83 -12.44; Ru -2.34 -0.36 13.02; Ru 2.34 -0.36 13.02; Ru 0.00 5.53 13.02"}, "run_times": ["relaxations with the learned potential PET-MAD, which propose the guest's sites, 3 runs (96 to 156 atoms): 134 to 179 s each on 16 vCPUs (AMD EPYC, Intel Xeon).", "r²SCAN relaxation, 11 runs (96 to 156 atoms): 79 to 631 s each on 8 vCPUs (AMD EPYC, Intel Xeon).", "r²SCAN single point, with a search for lower electronic states, in the DFT code, 2 runs (96 atoms): 659 to 691 s each on 8 vCPUs (AMD EPYC).", "PBEsol stresses of the perfect crystal, for its lattice, in the DFT code (2 atoms): 13 s on 16 vCPUs (AMD EPYC).", "PBEsol single point, with a search for lower electronic states, in the DFT code, 2 runs (96 atoms): 295 to 441 s each on 8 vCPUs (AMD EPYC).", "RPBE stresses of the perfect crystal, for its lattice, in the DFT code (2 atoms): 13 s on 16 vCPUs (AMD EPYC).", "RPBE single point, with a search for lower electronic states, in the DFT code, 2 runs (96 atoms): 255 to 530 s each on 8 vCPUs (AMD EPYC).", "r²SCAN single point, with a search for lower electronic states, in the DFT code, 7 runs (156 atoms): 1,174 to 2,164 s each on 16 vCPUs (AMD EPYC, Intel Xeon).", "PBEsol single point, with a search for lower electronic states, in the DFT code (156 atoms): 673 s on 16 vCPUs (AMD EPYC).", "PBEsol single point, with a search for lower electronic states, in the DFT code, 2 runs (156 atoms): 25 to 37 s each on one H200.", "RPBE single point, with a search for lower electronic states, in the DFT code (156 atoms): 755 s on 16 vCPUs (AMD EPYC).", "RPBE single point, with a search for lower electronic states, in the DFT code, 2 runs (156 atoms): 28 to 47 s each on one H200.", "r²SCAN relaxation (156 atoms): 44 s on one H200.", "r²SCAN relaxation, in which at least one calculation stopped for want of memory, 3 runs: 1,333 to 1,543 s each on 16 vCPUs (AMD EPYC, Intel Xeon).", "r²SCAN relaxation, 4 runs (156 to 157 atoms): 43 to 56 s each on one H100.", "r²SCAN single point, with a search for lower electronic states, in the DFT code (156 atoms): 240 s on one H200.", "r²SCAN single point, with a search for lower electronic states, in the DFT code, 2 runs (156 to 157 atoms): 268 to 274 s each on one H100.", "PBEsol single point, with a search for lower electronic states, in the DFT code (156 atoms): 43 s on one H100.", "RPBE single point, with a search for lower electronic states, in the DFT code (156 atoms): 63 s on one H100."]}